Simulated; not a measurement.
{"reaction": "Ni(CH2CHCH2)Cp + CH3CH2OH → Ni(CH2CHCH2)(CH3CH2O) + CpH", "what": "Protolysis in the gas: the CH3CH2O of CH3CH2OH takes the place of Cp on Ni, and that leaves with its H.", "abbreviations": {"CpH": "cyclopentadiene, C5H6", "Cp": "cyclopentadienyl, C5H5", "CH2CHCH2": "allyl"}, "about": "One reaction of two uncharged molecules in the gas. The first is a precursor for atomic layer or chemical vapour deposition, a fragment of one or the product of its earlier exchanges, and the other a co-reactant, etchant, by-product or radical that it may meet. Such reactions run where doses overlap, and are only analogues of those on a surface. The reaction was listed by rule, so the same pair may react faster in another way, and its molecules may never have been made. Each is taken as a monomer, though some, such as BH3 and many of Al's, dimerise. Formulas show which atoms are joined, and no multiple bonds.", "method": {"program": "PySCF 2.15.1, in Gaussian basis sets with density fitting. Elements beyond Kr have scalar-relativistic core potentials, and lighter ones no relativity.", "search": "The learned potential OrbMol-v2 searched each molecule's shapes, conformers and spins. It sought the path from random guesses with the bonds half made, and by drawing the free molecules together, and followed each saddle down on both sides. Isomers of one complex are taken to interconvert freely.", "structures": "The lowest few forms of each molecule and the lowest path's saddles were relaxed in ωB97X-D3(BJ), in def2-TZVP with def2-SVP on C and H. So were that path's intermediates, and the reactants' complex and the deepest one where the potential binds them by over 34 kJ/mol, in one whole spin. That functional also gave the harmonic vibrations (by finite differences), the dipoles, the Mayer bond orders and the Hirshfeld charges, whose free atoms are spherical, spin-restricted Hartree–Fock ones.", "energies": "Single points on those structures in def2-TZVPD, with no counterpoise correction. ωB97M-V is the main method, and each molecule has the spin that is lowest in it. Open shells are unrestricted, and so is a singlet saddle, pair's complex or molecule with a partly filled d shell, where ωB97X-D3(BJ) finds that lower. Those states were tested for stability only in that functional, from which the others start. The d⁰ molecules of Cr, Ru and Os were tested too, unless a doubt says otherwise, but are taken as open shells only where all four functionals prefer that by 8 kJ/mol or more, since exact exchange favours it. Other singlet molecules are restricted and untested. r²SCAN has no exact exchange, and usually puts barriers too low. Spin–orbit coupling is left out, but for the levels of free O, OH and halogen atoms, which are from separate first-order PBE0 runs in our DFT code.", "CCSD(T)": "On restricted Hartree–Fock orbitals with a frozen core, in def2-TZVPP, plus MP2's change on going to def2-QZVPP. It isn't extrapolated to a complete basis. Transition metals' outer s and p shells, and the d shells of Ga to Br and In to I, are correlated in these valence bases with no counterpoise correction, which overbinds their saddles and complexes (by up to 26 kJ/mol, or 39%, in a few tests in MP2).", "thermal_terms": "Ideal gases at 1 bar, of rigid rotors with unscaled harmonic vibrations, each in one conformer. The entropy of modes under about 100 cm⁻¹ is damped by Grimme's formula. All the methods share these terms.", "rates": "Transition-state theory from the free reactants over each saddle, with Eckart's tunnelling. That is in series with their meeting, as hard spheres 5 Å across, and with the products' parting, by detailed balance with such a meeting (or for a single product, with its falling apart at kT/h). They're forward rates, in the limit of high pressure, with any complex in a steady state. An error of 10 kJ/mol changes one eightfold at 300 °C. The shared entropies' error can be tenfold too, and isn't in the spread."}, "known_errors": ["Against measurements on small molecules, ωB97M-V missed three of our five marks. Its reaction enthalpies are off by 7 kJ/mol on average (8%) in 27 cases with no transition metal, which passed, and by 20 (24%) in 14 with one, which missed. Its 16 rates of abstraction are off threefold on average, which passed. Its 12 other rates are off twentyfold, and their changes between like cases by 106%, which missed. The worst are its only two of transition metals: Ti(NMe2)4 with NH3 is ten million times too slow, for no known reason, and Fe(CO)4 with H2, which changes spin, 20,000 times too fast. Its 20 activation energies are off by 7 kJ/mol (42%), which missed. In that order CCSD(T), which lacks that Ti case, is off by 6%, 16%, elevenfold, eightfold and 21%. Four more cases have no calculated rate. Nearly all the rates are of silanes and germanes, and none is of Mo, W, Ru, Rh or Ir, nor of an exchange between centres, a silylation, an addition to an oxo or a transfer of O.", "In 47 random cases with a rate, most of them small, a separate search from other random starts gave one over ten times higher in 1 (2%), by 300,000 times, and over ten times lower in 2.", "DFT refines only the potential's lowest saddle for a stage, unless that fails. "], "molecules": {"Ni(CH2CHCH2)Cp": {"spin": "singlet", "reacting_bonds": ["Ni–C 2.08 Å, order 0.43; summed over that group's 5 donor atoms, 1.74"], "charges_e": ["Ni +0.10"], "dipole_D": 0.98, "symmetry_number": 1}, "CH3CH2OH": {"spin": "singlet", "reacting_bonds": ["H–O 0.96 Å, order 0.98"], "dipole_D": 1.66, "symmetry_number": 1}, "Ni(CH2CHCH2)(CH3CH2O)": {"search": "This form is from a further search, which started from a like molecule's form. It's 3 kJ/mol under the first search's in ωB97M-V, from which the path was sought.", "spin": "singlet", "other_spins_over_it_kJ_mol": {"triplet": {"ωB97M-V": 34.6, "PW6B95-D3(BJ)": 34.1, "PBE0-D3(BJ)": 31.4, "r²SCAN-D4": 61.3}}, "reacting_bonds": ["Ni–O 1.82 Å, order 0.72"], "charges_e": ["Ni +0.14"], "dipole_D": 2.67, "symmetry_number": 1}, "CpH": {"spin": "singlet", "reacting_bonds": ["H–C 1.11 Å, order 0.92"], "dipole_D": 0.49, "symmetry_number": 2}}, "reaction_enthalpy_at_298_K_kJ_mol": {"ωB97M-V": 124.3, "PW6B95-D3(BJ)": 126.2, "PBE0-D3(BJ)": 122.3, "r²SCAN-D4": 124.2, "CCSD(T)": 143.8, "range": "21.5 kJ/mol, 17% of their mean size", "signs": "agree"}, "of_which_zero_point_kJ_mol": -5.9, "reaction_entropy_at_298_K_J_mol_K": 2.7, "ωB97M-V_reaction_free_energy_at_1_bar_kJ_mol": {"100 °C": 123.3, "200 °C": 123.0, "300 °C": 122.7, "400 °C": 122.5}, "paths": [{"whole_spin": "singlet", "tries": 208, "path": "The lowest found. A lower one may exist.", "stages": [{"saddle_between": "the reactants' complex and the products' complex, by descents on the potential, whose saddle is like this one", "imaginary_mode_cm-1": "891i", "enthalpy_over_the_free_reactants_at_298_K_kJ_mol": {"ωB97M-V": 82.2, "PW6B95-D3(BJ)": 88.2, "PBE0-D3(BJ)": 72.8, "r²SCAN-D4": 65.4, "range": "22.8 kJ/mol, 30% of their mean size", "signs": "agree"}, "of_which_zero_point_kJ_mol": -8.7, "entropy_at_298_K_J_mol_K": -166.9, "parting": ["Ni–C 2.23 Å, order 0.36; summed over that group's 5 donor atoms, 0.77", "H–O 1.39 Å, order 0.26"], "forming": ["Ni–O 1.88 Å, order 0.56", "H–C 1.26 Å, order 0.61"], "charge_on_the_first_reactants_atoms_e": 0.11, "structure_Å": "Ni 0.00 0.00 0.00; C -0.11 -2.00 -0.10; H 0.76 -2.27 0.51; H -0.22 -2.55 -1.04; C -1.25 -1.47 0.53; H -2.22 -1.47 0.00; C -1.05 -0.58 1.60; H -0.22 -0.75 2.30; H -1.87 0.03 1.97; C 0.66 0.12 -2.12; H 0.37 -0.88 -2.44; C 0.13 1.35 -2.69; H -0.76 1.41 -3.33; C 0.91 2.39 -2.28; H 0.74 3.45 -2.52; C 1.91 1.91 -1.33; H 2.87 2.40 -1.17; C 1.78 0.45 -1.35; H 2.49 -0.25 -0.91; C -0.47 3.95 1.36; H -1.31 4.66 1.39; H 0.37 4.43 0.82; H -0.14 3.74 2.39; C -0.87 2.66 0.66; H -1.73 2.20 1.19; H -1.22 2.89 -0.37; O 0.21 1.76 0.62; H 1.19 2.08 -0.30"}], "lowest_complexes_found": [{"what": "the products' complex", "enthalpy_over_the_free_reactants_at_298_K_kJ_mol": {"ωB97M-V": 58.1, "PW6B95-D3(BJ)": 66.5, "PBE0-D3(BJ)": 61.0, "r²SCAN-D4": 48.2, "range": "18.3 kJ/mol, 31% of their mean size", "signs": "agree"}, "entropy_at_298_K_J_mol_K": -169.2, "parting": ["Ni–C 2.17 Å, order 0.39; summed over that group's 5 donor atoms, 0.79", "H–O 4.54 Å, order 0.00"], "forming": ["Ni–O 1.82 Å, order 0.72", "H–C 1.10 Å, order 0.91"], "charge_on_the_first_reactants_atoms_e": 0.26}]}], "rates": {"°C": [100, 200, 300, 400], "log10_rate_constant_cm3_per_molecule_and_s": {"ωB97M-V": [-27.0, -24.2, -22.5, -21.3], "PW6B95-D3(BJ)": [-27.7, -24.9, -23.1, -21.8], "PBE0-D3(BJ)": [-26.5, -23.3, -21.7, -20.6], "r²SCAN-D4": [-26.7, -23.1, -21.1, -20.0], "range": [1.2, 1.8, 2.0, 1.8]}, "ωB97M-V_log10_chance_per_collision": [-17.6, -14.8, -13.2, -12.0], "ωB97M-V_limited_at_300_°C_by": "a saddle", "ωB97M-V_tunnelling_factor_at_the_highest_saddle": [1.0, 1.0, 1.0, 1.0]}, "doubts": ["Some of these results are doubtful; see the notes after them."], "notes_on_the_results": {"doubts": ["CCSD(T) is unsure for Ni(CH2CHCH2)Cp, whose T1 diagnostic is 0.048.", "CCSD(T) is unsure for Ni(CH2CHCH2)(CH3CH2O), whose T1 diagnostic is 0.048."]}, "run_times": ["search over shapes, conformers and spins, with the learned potential OrbMol-v2, 4 runs (9 to 19 atoms): 20 to 191 s each on 4 vCPUs (AMD EPYC, Intel Xeon).", "ωB97X-D3(BJ) relaxations and vibrations, and single points in four functionals, in PySCF (19 atoms): 1,217 s on 8 vCPUs (Intel Xeon).", "ωB97X-D3(BJ) relaxations and vibrations, and single points in four functionals, in PySCF, 2 runs (9 to 11 atoms): 112 to 154 s each on 4 vCPUs (AMD EPYC, Intel Xeon).", "ωB97X-D3(BJ) relaxations and vibrations, and single points in four functionals, in PySCF, 2 runs (17 atoms): 675 to 3,952 s each on 16 vCPUs (AMD EPYC).", "search for a reaction's path, with the learned potential OrbMol-v2, 2 runs (28 atoms): 1,371 to 1,903 s each on 16 vCPUs (AMD EPYC).", "ωB97X-D3(BJ) saddle search and vibrations, and single points in four functionals, in PySCF (28 atoms): 3,737 s on 8 vCPUs (AMD EPYC).", "ωB97X-D3(BJ) relaxation of a complex, its vibrations, and single points in four functionals, in PySCF (28 atoms): 6,379 s on 8 vCPUs (AMD EPYC).", "CCSD(T) in a triple-zeta basis, and MP2 in that and a quadruple-zeta one, in PySCF, 2 runs (17 to 19 atoms): 3,975 to 6,221 s each on 32 vCPUs (AMD EPYC).", "CCSD(T) in a triple-zeta basis, and MP2 in that and a quadruple-zeta one, in PySCF (9 atoms): 73 s on 4 vCPUs (Intel Xeon).", "CCSD(T) in a triple-zeta basis, and MP2 in that and a quadruple-zeta one, in PySCF (11 atoms): 295 s on 8 vCPUs (AMD EPYC)."]}